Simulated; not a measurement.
{"property": "nucleation of a metal on a surface: a small cluster, flat against heaped", "metal": "Al", "atoms": 6, "substrate": "monolayer 1T-SnS₂", "series": ["Al clusters on monolayer 1T-SnS₂, by the number of atoms", "Clusters of 6 atoms on monolayer 1T-SnS₂, by the metal", "Clusters of 6 Al atoms, by the substrate"], "slab": "It's one free-standing layer. Its cell has 48 atoms.", "method": "Plane-wave PAW DFT, with a dipole correction, a 2×2 k-mesh and 0.03 eV of Gaussian smearing, from which the energies are extrapolated to none. r²SCAN+rVV10 (cutoff 450 eV) chose the structures. PBEsol (420 eV) and rev-vdW-DF2 (420 eV) relaxed those again wherever they give a value, with no wider search. Each of these has its own lattice constant. HSE06+D3(BJ) (420 eV) gives single points on r²SCAN+rVV10's structures. In the DFT code each final energy had a search for lower electronic states with collinear spins, which doesn't try every magnetic order. There is no spin–orbit, zero-point or thermal term, and no vibrations were calculated. The free atom is in each method's lowest state, which needn't be the real atom's.", "search": "The learned potentials PET-MAD-S v1.6.0 and PET-OMat-S v1.0.0 (with D3) and a third one relaxed 490 random, grown and altered starts, and any that split or came within 4.3 Å of its periodic image was dropped. r²SCAN+rVV10 at 450 eV on a 1×1 k-mesh shifted off Γ began to relax 18 of their low structures, and went on with 7, of which 5 had the full settings. A potential also chose some of the relaxations' steps, but every structure here ends on DFT's own forces (at most 0.06 eV/Å, or 0.08 in the other relaxed methods).", "definitions": "A cluster is heaped if an atom sits on top of others, or stands over 1.2 Å above one and clearly further from the slab, so an upright one counts. Any other is called flat, and can be tilted, puckered or even three-dimensional. Either may be a saddle. One under which a bond of the slab has parted counts apart, as reacted. Reactions, alloying and defects weren't searched for. But for their difference, the energies are of the lower of flat and heaped, and a positive binding is a gain.", "known_errors": "This method missed our own marks against measurements. In r²SCAN+rVV10, dimers' binding on metals had a median error of 47% (0.09 eV; always guessing the measured median gives 34%), too strong in 6 of 14, with the right sign in 10 of 11 changes over 0.1 eV. Lone atoms' binding, nearly all on metals, had a median error of 26% (0.53 eV; always guessing the measured median gives 15%), too strong in 21 of 26, with the right sign in 48 of 62 changes over 0.1 eV. Whether the flat cluster of six is the lower gave the observed wetting in 50 of 59 pairs, and wrongly said 'wets' in 9 and 'does not wet' in 0, while guessing that metals alone are wetted gets 50. No nitride, silica or passivated face was among these. A search of twice the effort from another seed, on 25 random pairs of this sort, ended over 0.1 eV lower for 8 of 129 structures and as much higher for 1 (by at most 1.2 eV, or 11% of that one's binding against free atoms). It found 6 forms that the first hadn't, and missed 3. With a denser mesh (and a metal one layer thicker) or a wider sheet, the binding per atom of 12 clusters of four against free atoms moved by at most 0.09 eV (2%). Heaped less flat moved by at most 0.11 eV (10% of its mean size), but for one case whose new search missed the lowest heap, by 2.0 eV.", "doubts": ["Some of these results are doubtful; see the notes after them."], "note": "Its flat form's atoms differ in height by 1.1 Å, so that form isn't a level layer.", "changes_of_form": ["In PBEsol the flat cluster reacted with the surface.", "In rev-vdW-DF2 the flat cluster reacted with the surface."], "structures_in_r²SCAN+rVV10": {"surface_cell_ang": [[14.62, 0.0], [7.31, 12.66]], "flat": {"shape": "three-dimensional", "raised_atoms": 0, "distances_between_neighbours_ang": [2.54, 2.57, 2.61, 2.61, 2.62, 2.67, 3.42], "each_atom's_nearest_in_the_slab_ang": ["S 2.35, S 2.41", "S 2.32, S 2.46", "S 2.35, S 2.55", "S 2.42, S 2.48", "S 2.48", "S 2.32, S 2.33, S 2.39"], "heights_over_the_clean_slab's_highest_atom_but_H_ang": [1.78, 1.74, 1.7, 1.62, 2.31, 1.25], "largest_move_of_a_slab_atom_but_H_ang": 0.64, "atoms'_Hirshfeld_moments_muB": [0.0, 0.0, 0.0, 0.0, 0.0, 0.0], "moment_of_the_cell_muB": 0.0, "highest_filled_and_lowest_empty_level_on_the_mesh_from_the_vacuum_eV": [-4.85, -4.45], "binding_within_the_cluster_lifted_off_and_frozen_eV": 10.14, "binding_of_that_frozen_cluster_to_the_slab_eV": 7.15, "distance_to_its_periodic_image_ang": 8.0, "atoms_from_its_middle_ang": ["Al -0.11 -1.85 0.05", "Al -0.17 1.57 0.01", "Al -2.70 1.15 -0.04", "Al -2.70 -1.52 -0.11", "Al 1.77 -0.09 0.58", "Al 3.91 0.75 -0.48"], "nearest_slab_atoms_ang": ["S 5.72 -0.21 -1.58", "S 0.50 2.97 -1.72", "S 3.98 2.80 -1.60", "S 0.37 -3.49 -1.57", "S -3.45 2.77 -1.57", "S 2.20 -0.20 -1.86", "S -1.06 -0.21 -1.44", "S -3.29 -3.38 -1.53", "S -5.29 -0.24 -1.74"]}, "heaped": {"shape": "three-dimensional", "raised_atoms": 3, "distances_between_neighbours_ang": [2.49, 2.5, 2.58, 2.58, 2.67, 2.74, 2.82, 2.83], "each_atom's_nearest_in_the_slab_ang": ["S 2.29, S 2.31, S 2.38", "S 3.00", "S 3.11", "S 2.32, S 2.35, S 2.37", "S 2.29, S 2.31, S 2.38", "S 4.26"], "heights_over_the_clean_slab's_highest_atom_but_H_ang": [1.15, 3.19, 3.32, 1.41, 1.29, 4.06], "largest_move_of_a_slab_atom_but_H_ang": 0.61, "atoms'_Hirshfeld_moments_muB": [0.0, 0.0, 0.0, 0.0, 0.0, 0.0], "moment_of_the_cell_muB": 0.0, "highest_filled_and_lowest_empty_level_on_the_mesh_from_the_vacuum_eV": [-4.78, -4.44], "binding_within_the_cluster_lifted_off_and_frozen_eV": 10.42, "binding_of_that_frozen_cluster_to_the_slab_eV": 6.88, "distance_to_its_periodic_image_ang": 10.9, "atoms_from_its_middle_ang": ["Al -1.79 -1.63 -1.25", "Al -1.42 -0.09 0.79", "Al 1.31 -0.10 0.92", "Al 0.03 1.54 -1.00", "Al 1.97 -1.55 -1.11", "Al -0.09 1.83 1.65"], "nearest_slab_atoms_ang": ["S 3.56 -2.80 -2.18", "S -3.68 -2.44 -2.26", "S 0.13 -2.77 -1.81", "S 1.88 0.63 -2.05", "S 0.03 3.53 -2.26", "S -1.86 0.60 -2.10"]}, "reacted": {"shape": "three-dimensional", "distances_between_neighbours_ang": [2.53, 2.56, 2.97, 3.05, 3.12, 3.17], "each_atom's_nearest_in_the_slab_ang": ["S 2.22, S 2.25", "S 2.20, S 2.24, S 2.31", "S 2.21, S 2.38, S 2.39", "S 2.20, S 2.25, S 2.33, S 2.37", "S 2.22, S 2.26, S 2.34", "S 2.27"], "heights_over_the_clean_slab's_highest_atom_but_H_ang": [0.39, 0.44, 1.49, 1.65, 0.23, 0.87], "slab_bonds_parted": {"S–Sn": 15}, "largest_move_of_a_slab_atom_but_H_ang": 2.98, "atoms'_Hirshfeld_moments_muB": [0.0, 0.0, 0.0, 0.0, 0.0, 0.0], "moment_of_the_cell_muB": 0.0, "highest_filled_and_lowest_empty_level_on_the_mesh_from_the_vacuum_eV": [-5.69, -4.79], "distance_to_its_periodic_image_ang": 7.7, "atoms_from_its_middle_ang": ["Al 1.81 2.41 -0.45", "Al -1.13 1.37 -0.41", "Al 1.60 -1.67 0.64", "Al -1.44 -1.54 0.81", "Al -3.95 -0.84 -0.61", "Al 3.11 0.26 0.03"], "nearest_slab_atoms_ang": ["S 0.11 -2.47 2.07", "S -0.13 3.22 0.26", "S -3.24 -2.76 0.23", "S -2.71 0.46 0.89", "S 3.57 3.78 -0.71", "S -5.94 0.24 -0.63", "S 5.28 0.58 -0.58", "S 0.01 -0.60 -0.76", "S 2.70 -3.07 -0.95", "Sn -2.04 2.11 -2.88", "Sn 1.42 2.35 -3.17", "Sn -3.98 -0.98 -3.40", "Sn 2.95 -0.73 -2.61"]}}, "states_in_HSE06+D3(BJ)": {"flat": {"moment_of_the_cell_muB": 0.0, "highest_filled_and_lowest_empty_level_on_the_mesh_from_the_vacuum_eV": [-4.92, -4.33]}, "heaped": {"moment_of_the_cell_muB": 0.0, "highest_filled_and_lowest_empty_level_on_the_mesh_from_the_vacuum_eV": [-4.88, -4.29]}, "clean slab": {"band_edges_from_the_vacuum_on_a_3x3_mesh_through_Gamma_eV": [-7.41, -4.94]}}, "lone_adatom": {"binding_against_the_free_atom_eV": {"r²SCAN+rVV10": 2.43, "PBEsol": 2.91, "rev-vdW-DF2": 2.72, "HSE06+D3(BJ)": 2.37}, "in_r²SCAN+rVV10": {"each_atom's_nearest_in_the_slab_ang": ["S 2.62, S 2.62, S 2.62"], "heights_over_the_clean_slab's_highest_atom_but_H_ang": [1.63], "largest_move_of_a_slab_atom_but_H_ang": 0.07, "bader_charge_e": 1.0, "atoms'_Hirshfeld_moments_muB": [0.0], "moment_of_the_cell_muB": 0.0, "work_function_eV": 5.0}}, "free_atom's_unpaired_electrons": {"r²SCAN+rVV10": 1.0, "PBEsol": 1.0, "rev-vdW-DF2": 1.0, "HSE06+D3(BJ)": 1.0}, "bulk_metal_cohesive_energy_eV": {"r²SCAN+rVV10": 3.74, "PBEsol": 3.81, "rev-vdW-DF2": 3.35}, "clean_slab_in_r²SCAN+rVV10": {"band_edges_from_the_vacuum_on_a_3x3_mesh_through_Gamma_eV": [-7.12, -5.16]}, "other_runs": "Those of the lone adatom, the clean slab and the other references are in this pair's record of two atoms, and each smaller cluster's in its own.", "notes_on_the_results": {"doubts": ["The lone adatom is only metastable. A separate search found one that stretches or opens a bond of the surface, and is more strongly bound by 1.08 eV in PBEsol (27% of its binding), 1.12 eV in rev-vdW-DF2 (29% of its binding) and 1.30 eV in r²SCAN+rVV10 (35% of its binding).", "With 6 Al, a heaped structure that was about 0.9 eV lower on the rough settings didn't keep that form as it was relaxed further. So the heaped one that is left lies high, and the energies that would rest on it are left out.", "With 5 and 6 Al a learned potential gave a lower structure that came too near its periodic image, such as an endless chain, so a larger cell may hold a lower and longer shape.", "With 2, 3, 4, 5 and 6 Al a reacted structure lies lower in r²SCAN+rVV10, so the intact ones that the energies use are only metastable.", "The program questioned the state or energy of the lone adatom in HSE06+D3(BJ) (excitonic_instability)."]}, "run_times": ["relaxations with a learned potential, and not DFT, 5 runs (54 atoms): 1 to 29 s each on one shared H100.", "search for a cluster's structures on the learned potential PET-MAD-S v1.6.0 (54 atoms): 440 s on 8 vCPUs (AMD EPYC).", "search for a cluster's structures on the learned potential PET-OMat-S v1.0.0 (54 atoms): 248 s on 8 vCPUs (Intel Xeon).", "r²SCAN+rVV10 points of a first look at a cluster, in the DFT code, 7 runs (54 atoms): 88 to 179 s each on 8 vCPUs (AMD EPYC 9755, Intel Xeon).", "r²SCAN+rVV10 points of a first look at a cluster (first steps chosen on PET-MAD-S v1.6.0, corrected to them), in the DFT code, 6 runs (54 atoms): 159 to 290 s each on 8 vCPUs (AMD EPYC 9755, Intel Xeon).", "r²SCAN+rVV10 points of a first look at a cluster (first steps chosen on PET-OMat-S v1.0.0, corrected to them), in the DFT code, 5 runs (54 atoms): 116 to 202 s each on 8 vCPUs (AMD EPYC, AMD EPYC 9755).", "r²SCAN+rVV10 points that relax a cluster, in the DFT code, 5 runs (54 atoms): 74 to 565 s each on 8 vCPUs (AMD EPYC, Intel Xeon).", "r²SCAN+rVV10 points that relax a cluster (first steps chosen on PET-OMat-S v1.0.0, corrected to them), in the DFT code, 2 runs (54 atoms): 92 to 129 s each on 8 vCPUs (AMD EPYC, Intel Xeon).", "r²SCAN+rVV10 points that relax a cluster, with the search for lower states, in the DFT code, 3 runs (54 atoms): 127 to 398 s each on 16 vCPUs (AMD EPYC, Intel Xeon).", "r²SCAN+rVV10 points that relax a cluster, with the search for lower states (first steps chosen on PET-OMat-S v1.0.0, corrected to them), in the DFT code, 2 runs (54 atoms): 135 to 233 s each on 16 vCPUs (AMD EPYC).", "PBEsol points that relax a cluster, with the search for lower states, in the DFT code, 4 runs (54 atoms): 87 to 366 s each on 16 vCPUs (AMD EPYC, Intel Xeon).", "rev-vdW-DF2 points that relax a cluster, with the search for lower states, in the DFT code, 3 runs (54 atoms): 97 to 687 s each on 16 vCPUs (AMD EPYC, Intel Xeon).", "HSE06+D3(BJ) single point of a cluster on its slab, with the search for lower states, in the DFT code, 2 runs (54 atoms): 28 to 31 s each on one H100.", "r²SCAN+rVV10 single points of a cluster lifted off its slab, with the search for lower states, in the DFT code, 2 runs (6 atoms): 167 to 319 s each on 8 vCPUs (AMD EPYC 9755)."]}